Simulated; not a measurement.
{"formula": "Sm2Te2S", "space_group": "Cmcm", "property": "effective masses", "method": {"name": "r²SCAN+rVV10 without spin–orbit coupling or phonons, as the bare bands' conductivity masses, averaged over each edge's carriers at 300 K", "program": "Our DFT code and BoltzTraP2 26.3.1"}, "notes": ["A carrier's mass is the harmonic mean over directions.", "The distance to the next band is the least at one k-point, among the states within 0.1 eV of the edge.", "Spin–orbit coupling on its heavy atoms can change the masses markedly.", "Real 4f levels, which are left out, can lie within the gap, and then take the place of a band edge.", "Coordinates of k are in the reciprocal axes of the conventional cell.", "The remaining notes are on the crystal's structure and ground state.", "Sm is calculated as trivalent, with its 4f electrons held in the core, so their moment and levels are left out. Its PAW file is pslibrary's, regenerated with an added f projector that was set by agreement with VASP.", "Sm's empty 4f level may really lie below the conduction band, and narrow the gap.", "Without spin–orbit coupling, a narrow gap in r²SCAN+rVV10 of a compound of Sb, Te, Hg or Tl can be too wide as well as too narrow.", "With spin–orbit coupling a gap in r²SCAN+rVV10 is usually too narrow, so it needn't be nearer the real one than the gap without.", "The ground state's values with spin–orbit coupling are our DFT code's without it, plus the changes that VASP finds in r²SCAN, since our DFT code can't add it with our PAW files that hold 4f electrons in the core."], "caution": "Some of these results are doubtful; see the notes after them.", "values": {"electron_mass_mₑ": 0.46, "electron_masses_by_direction_mₑ": {"along a": 0.35, "along b": 0.47, "along c": 0.66}, "electron_density_of_states_mass_mₑ": 0.47, "effective_density_of_conduction_states_at_300_K_per_cm3": 8e+18, "conduction_bottom_at": "zone-boundary point k = (0, 1, 0)", "distance_to_the_next_conduction_band_eV": 0.64, "hole_mass_mₑ": 0.43, "hole_masses_by_direction_mₑ": {"along c": 0.29, "along a": 0.48, "along b": 0.67}, "hole_density_of_states_mass_mₑ": 0.42, "effective_density_of_valence_states_at_300_K_per_cm3": 6.9e+18, "valence_top_at": "Γ", "distance_to_the_next_valence_band_eV": 0.47}, "structure": {"cell": {"a": 4.275, "b": 14, "c": 9.925}, "sites": [["Sm", "4a", 0, 0, 0], ["Sm", "4c", 0, 0.2768, 0.25], ["Te", "8f", 0, 0.3493, 0.5674], ["S", "4c", 0, 0.908, 0.25]], "relaxed_in": "r²SCAN+rVV10", "starting_structure": "a guess, made by putting other elements into another crystal's structure, and relaxing or resizing it with learned potentials"}, "ground_state": {"method": "r²SCAN+rVV10", "program": "our DFT code", "energy_above_hull_meV_per_atom": 10, "magnetic_order_without_4f_moments": "none"}, "notes_on_the_results": {"notes": ["The gap of these bands, 0.25 eV, is well under HSE06's with spin–orbit coupling, 0.44, so a light band's mass is probably too light.", "The remaining notes are on the crystal's structure and ground state.", "The ground state's band edges weren't searched for again with spin–orbit coupling, so its gap with that may be too wide."], "on_the_method": {"known_error": "These bands' gap is far from HSE06's, which our tests don't cover, and a light band's mass can then be off by a factor of two or more."}}, "run_times": {"this_property": ["Our DFT code, r²SCAN+rVV10 single point with band energies, 5 runs (10 atoms, 96 k-points): from 8 s (bands at 52 k-points) to 26 s (bands at 320 k-points) on 16 vCPUs, summing to 73 s.", "Our DFT code, r²SCAN+rVV10 single point with band energies (10 atoms, 96 k-points, bands at 28 k-points): 22 s on 4 vCPUs (Intel Xeon).", "BoltzTraP2, band interpolation and Boltzmann transport (10 atoms, 3 bands, 345 irreducible k-points): 13 s on 4 vCPUs (Intel Xeon).", "Together these used 22 vCPU-minutes."]}}